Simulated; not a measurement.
{"property": "local vibrational modes of a defect", "host": "hexagonal La₂O₃", "formula": "La2O3", "defect": "N on a site of O", "symbol": "N_O", "charge": "+4", "space_group_of_the_host": "P-3m1", "series": ["Local modes of an atom on a site of O in hexagonal La₂O₃", "Local modes of N_O in hexagonal La₂O₃, by charge", "Local modes of N_O(+4) across hosts"], "method": "Every value is calculated by DFT, and not measured, in the plane-wave PAW program VASP 6.6.1, and is in the meta-GGA r²SCAN unless it's under another method's name. The cell has 70 sites, on the lattice of r²SCAN in our DFT code, with one mean-value k-point, a cutoff of 500 eV and the PAW files La_GW, N_GW_new and O_GW_new. Its charge has a uniform background, and its forces no correction for that. Each run began with a rough one in PBEsol, from neutral atoms, whose mismatch in charge can set off a BRMIX warning there. The form and spin that it starts from were the lowest at this charge in HSE06, in a search of many sites, shapes and spins in our DFT code, on an earlier build, in which this charge is stable for some Fermi levels. That leaves out states whose carrier spreads into the host's bands. Such a search misses a lower form in about 4% of cases. r²SCAN relaxed that start, and moved the light atom (N#1) by ±0.02 Å along three axes. The other force constants began as the perfect supercell's in r²SCAN, with guessed springs for new bonds. Those that a local mode needs were then calculated, by further moves along it, until at least 95% of it lay along calculated moves. That analysis is by our own code. To compare methods, the screened hybrid HSE06 and the GGAs PBEsol and RPBE were each set to relax the defect in that cell, and to move it there along the highest of those modes, up to three (only the highest of a degenerate set), allowing for a small change in their shape. All keep that one lattice. Each method's own would change its values. There is no dispersion term, spin–orbit coupling, temperature or zero-point expansion of the lattice.", "lab_check": "For modes of heavier atoms, r²SCAN passed a check against 45 measured lines in semiconductors, with none in an oxide. It found no mode for one. Its harmonic values of the rest were 2.0% off on average and 9% at worst, and its changes between defects in one host were 8% off, with the right sign in 269 of the 270 that were over 3%. HSE06 was about 2% off, and PBEsol and RPBE 3 to 4% too low. Over both H and heavier atoms, 45 isotope shifts were 4.6% off. Most of the measured lines were read in abstracts, reviews and tables, and no mode in a gap of the host's bands was among them.", "known_error": "In 95 defects in oxides, nitrides and other crystals with wide gaps, a cell of about twice this size changed local modes by 0.5% on average and 2.6% at most, but for one that relaxed otherwise. A 2×2×2 k-mesh changed those of about 120 defects by 0.2% on average and 3% at most. Harder PAW files at 950 eV changed 115 defects' modes by 0.5% on average and 7% at most. Moving every atom changed three defects' by at most 0.2%. A mode near a band's edge can count as local in one cell and not in another, and one can be missed if it's weakly localised, above all in a gap, or if it lies mostly on a displaced neighbour. Under 1,000 cm⁻¹ HSE06's values, which come from its forces, are now and then rough. ", "definitions": "A local mode here lies outside the perfect crystal's phonon bands (over 1% above their top, or in a gap and 2.5% clear of them), and has at least 30% of its kinetic energy on the light atoms and their neighbours. The defect's other atoms may have modes of their own, which are given apart, and only where they were calculated and lie over 2% above the bands. The point group is that of the atoms within about 3 Å of the defect, to 0.05 Å. Modes that it makes degenerate are given as one, at their mean, since the cell's shape and its k-points can split them, and can lower the point group too. Wavenumbers are harmonic unless they're called anharmonic, and are for each element's commonest isotope. Whether a mode shows in infrared absorption or Raman scattering isn't calculated. A light atom's force constants and own wavenumbers are with every other atom held, along its three principal axes, and aren't lines of a spectrum. Its quartiles are those of the wavenumbers among which its kinetic energy along that axis is shared once all atoms move. Inside the host's bands these are rough, since they rest mostly on the perfect crystal's force constants, and are no sharp lines. A small v is a vacancy.", "structure_in_r²SCAN": {"shape": "One O lies between the sites, with 1 N at 1.36 Å, 2 O at 2.27 to 2.85 Å and 3 La at 2.47 to 2.82 Å. One N lies 0.90 Å from a 4-fold site of O, with 2 O at 1.36 to 1.37 Å and 4 La at 2.67 to 3.21 Å. A 4-fold site of O is empty, 1.04 Å from the O and 2.40 Å from the N. Those two atoms are 1.36 Å apart. Of the host's other atoms, these have drawn together: La–O from 3.68 to 2.80 Å. Of the host's other atoms, these have drawn apart: O–La from 2.37 to 3.12 Å.", "point_group": "C1, but within 0.15 Å of Cs", "atoms_Å": {"N#1": "0.000 0.000 0.000", "O#2": "0.844 0.811 0.692", "O#3": "-0.346 -1.120 0.718", "La#4": "-0.527 -2.030 -1.651", "La#5": "-0.734 0.489 2.567", "La#6": "1.544 1.566 -1.633", "La#7": "-2.516 1.547 -1.264"}, "largest_force_left_eV/Å": 0.009}, "electrons_in_r²SCAN": {"net_spin_μB": 1, "moments_in_the_atoms'_spheres_μB": {"N#1": 0.46, "O#2": 0.17, "O#3": 0.15}, "least_gap_within_one_spin_at_the_k_point_eV": 2.67, "energies_of_other_net_spins_above_it_unrelaxed_eV": {"3 μB": 4.34}}, "top_of_the_host's_phonon_bands_in_r²SCAN": "552 cm⁻¹, from the force constants of a perfect cell of 120 sites. Those lack the long-range field of the longest longitudinal optical waves, which may lie higher, or in a gap. Without that field a gap among the optical bands can also close, and a mode in it then isn't listed.", "local_modes": [{"r²SCAN_wavenumber_cm⁻¹": 1079, "degeneracy": 1, "lies": "96% above the host's phonon bands", "shares_of_its_kinetic_energy": {"N#1": 0.58, "O#2": 0.26, "O#3": 0.16}, "moves_for_a_longest_of_1": {"N#1": "-0.36 0.06 -0.93", "O#2": "0.38 0.26 0.41", "O#3": "-0.03 -0.34 0.35"}, "changes_of_bonds_with_those_moves": {"N#1–O#2": 1.26, "N#1–O#3": 0.91, "N#1–La#4": -0.61, "N#1–La#5": 0.77, "N#1–La#6": -0.39, "N#1–La#7": -0.68}, "direction_of_N#1's_move": "22° from the c axis", "isotopes_in_r²SCAN": [{"change": "¹⁵N in place of ¹⁴N at N#1", "wavenumber_cm⁻¹": 1058, "shift_cm⁻¹": -21.0}], "by_method_cm⁻¹": {"r²SCAN": 1079, "HSE06": 1151, "PBEsol": 1060, "RPBE": 1037}, "methods'_range_as_%_of_their_mean": 10.6}, {"r²SCAN_wavenumber_cm⁻¹": 879, "degeneracy": 1, "lies": "59% above the host's phonon bands", "motion": "N#1 moves to and fro between O#2 and O#3, lengthening one distance as it shortens the other: an asymmetric stretch.", "shares_of_its_kinetic_energy": {"N#1": 0.62, "O#3": 0.22, "O#2": 0.14}, "moves_for_a_longest_of_1": {"N#1": "0.48 0.87 -0.13", "O#2": "-0.30 -0.28 -0.19", "O#3": "-0.10 -0.45 0.30"}, "changes_of_bonds_with_those_moves": {"N#1–O#2": -1.19, "N#1–O#3": 1.45, "N#1–La#4": 0.68, "N#1–La#6": -0.86}, "direction_of_N#1's_move": "82° from the c axis", "isotopes_in_r²SCAN": [{"change": "¹⁵N in place of ¹⁴N at N#1", "wavenumber_cm⁻¹": 861, "shift_cm⁻¹": -18.4}], "by_method_cm⁻¹": {"r²SCAN": 879, "HSE06": 996, "PBEsol": 897, "RPBE": 846}, "methods'_range_as_%_of_their_mean": 16.6}, {"r²SCAN_wavenumber_cm⁻¹": 648, "degeneracy": 1, "lies": "17% above the host's phonon bands", "motion": "It's mostly a motion of other atoms, with under a tenth of its kinetic energy on N#1.", "shares_of_its_kinetic_energy": {"O#3": 0.45, "O#2": 0.44, "N#1": 0.09}, "moves_for_a_longest_of_1": {"N#1": "0.12 -0.03 0.45", "O#2": "0.49 0.77 -0.38", "O#3": "-0.48 -0.81 -0.33"}, "changes_of_bonds_with_those_moves": {"N#1–O#2": 0.29, "N#1–O#3": 0.39, "N#1–La#4": 0.28, "N#1–La#5": -0.37, "N#1–La#6": 0.2, "N#1–La#7": 0.28}, "isotopes_in_r²SCAN": [{"change": "¹⁵N in place of ¹⁴N at N#1", "wavenumber_cm⁻¹": 647, "shift_cm⁻¹": -1.9}], "by_method_cm⁻¹": {"r²SCAN": 648, "HSE06": 676, "PBEsol": 638, "RPBE": 629}, "methods'_range_as_%_of_their_mean": 7.3}], "light_atoms_in_r²SCAN": [{"atom": "N#1", "neighbours_Å": {"O#2": 1.36, "O#3": 1.374, "La#4": 2.669, "La#5": 2.714, "La#6": 2.739, "La#7": 3.212}, "principal_axes": [{"axis": "0.33 -0.06 0.94", "force_constant_eV/Å²": 38.1, "own_wavenumber_cm⁻¹": 860, "quartiles_cm⁻¹": [350, 1080, 1080]}, {"axis": "0.49 0.87 -0.12", "force_constant_eV/Å²": 25.4, "own_wavenumber_cm⁻¹": 703, "quartiles_cm⁻¹": [140, 880, 880]}, {"axis": "0.81 -0.50 -0.32", "force_constant_eV/Å²": 2.73, "own_wavenumber_cm⁻¹": 230, "quartiles_cm⁻¹": [160, 220, 270]}]}], "bonds_by_method_Å": {"mean from N#1 to O#2 and O#3": {"r²SCAN": 1.367, "HSE06": 1.348, "PBEsol": 1.364, "RPBE": 1.38}}, "host_crystal": {"primitive_cell_Å": ["3.9352 0.0000 0.0000", "-1.9676 3.4080 0.0000", "0.0000 0.0000 6.1270"], "supercell_matrices": {"70 sites": [[2, -1, 0], [-1, -3, -1], [1, 3, -1]]}}, "run_times": ["r²SCAN relaxation, force constants and local modes, in VASP, in the small cell (70 atoms): 6,883 s on 16 vCPUs (AMD EPYC).", "HSE06 relaxation and displacements, in VASP, in the small cell (70 atoms): 18,600 s on 32 vCPUs (AMD EPYC).", "PBEsol relaxation and displacements, in VASP, in the small cell (70 atoms): 4,152 s on 16 vCPUs (AMD EPYC).", "RPBE relaxation and displacements, in VASP, in the small cell (70 atoms): 2,764 s on 16 vCPUs (Intel Xeon).", "r²SCAN single point at another spin, in VASP, in the small cell (70 atoms): 886 s on 16 vCPUs (Intel Xeon)."]}